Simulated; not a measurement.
{"material": "P4/mmm TiAl(001) on Pa-3 RuSe₂(100)", "family": "metals on semiconductors and insulators", "design": {"substrate": "RuSe2", "film": "TiAl", "fit": 1}, "method": "One abrupt interface between two stoichiometric slabs in vacuum, at 0 K, with the film strained to the substrate. Indices are on the axes of each space group's standard setting. Each crystal was relaxed beforehand in r²SCAN+rVV10 in VASP. The learned potential PET-MAD ranked its faces and endings, and with D3 chose the arrangement, and but for magnetic metals and some other magnets set the film's thinning and inner displacements and each slab's far face, which DFT holds as they are. r²SCAN+rVV10 in our DFT code (PAW, 480 eV, dipole correction) relaxed up to 6 Å on each side of the interface, and the same atoms of each slab alone, for up to three pairs of endings. The values are those of the pair with the highest work of separation less the cost of its two cuts, which is the potential's less what the bare slabs gain in DFT. Band edges are those of the unstrained bulk crystals in HSE06, plus any spin–orbit shift from r²SCAN in VASP, lined up by the atoms' potentials in each slab's middle, and followed to the interface along any field there.", "check_against_measurements": {"summary": "The barriers were compared with published measurements on 249 pairs, whatever face was measured and with a pair's two barriers related by its measured gap, and were 0.45 eV off for electrons and 0.53 for holes (root mean square), with the largest misses on wide gaps. Their differences between two substrates under one metal beat predicting none, though for electrons only narrowly without the gaps of over 5 eV, but those between two metals on one substrate didn't: they were 0.44 eV off against 0.38, though 70% of those measured at 0.2 eV or more had the right sign. The works were compared with those of 62 pairs, mostly from liquid drops on ceramics or glass and then raised by 28% (the median by which the solid metals' calculated surface energies exceed their liquids' measured surface tensions), and were 0.76 J/m² too high on average, most of all on nitrides, SiC and diamond, and their differences were worse than predicting none (1.04 against 0.54 J/m²). The dipole is unchecked. Where two metals' barriers were calculated to differ by 0.65 eV or more, the measured difference was typically a third of that, so a ranking of metals is the calculation's, and may not hold in real contacts. The 25 electron barriers that were calculated at 0.6 eV or less, with 1.5 eV or more for holes, were 0.5 eV too low on average. About a fifth of the library was added after this comparison: most of its magnets, ordered alloys and semimetals, every crystal of over 24 atoms, and those with Pr, Nd or a noble gas. Eleven electron barriers with those metals, seven of them Cr's, were then 0.77 eV off, or 0.43 without Cr on BN, which was 2.2 eV too low. Three more were stopped unfinished.", "properties": {"electron barrier": {"bar": "missed, with an error in a change of substrate of 0.63 eV, against a bar of 0.40 and 1.31 for predicting no change", "least_change_taken_as_resolved": "0.65 eV"}, "hole barrier": {"bar": "missed, with an error in a change of substrate of 0.80 eV, against a bar of 0.40 and 1.71 for predicting no change", "least_change_taken_as_resolved": "0.8 eV"}}, "failed": {"a barrier's change between two metals on one substrate": "an error of 0.44 eV, against a bar of 0.40 and 0.38 for predicting no change", "work of separation": "an error in a change of 1.04 J/m², against a bar of 0.45 and 0.54 for predicting no change"}}, "known_limit": "Against measurements of liquid metals on crystals with a gap, this method's works of separation did worse than predicting no change. They are those of ideal, clean faces, and can be many times the measured ones, above all on diamond, SiC and nitrides.", "warnings": ["Nothing tests how far the two crystals would react in time, or whether this interface could be grown. Other faces, endings or oxygen contents can give very different values."], "caution": "Some of these results are doubtful; see the notes after them.", "substrate": {"formula": "RuSe2", "space_group": "Pa-3", "lattice_lengths_A": [5.957, 5.957, 5.957], "face": "(100)", "cells_in_the_ending": 1, "outer_planes_before_relaxing": "Se₂, Ru₂ at 0.7 Å, Se₂ at 1.4 Å, Se₂ at 3.0 Å", "on_the_relaxed_bare_face": "each element's outermost atom lies at a depth of 0.0 Å for Se and 0.8 Å for Ru", "hse06_gap_eV": 1.23, "r2scan_rvv10_gap_without_spin_orbit_coupling_eV": 0.47, "spin_orbit_coupling_included": true, "bare_ionisation_energy_eV": 5.94, "bare_electron_affinity_eV": 4.72}, "film": {"formula": "TiAl", "space_group": "P4/mmm", "lattice_lengths_A": [2.806, 2.806, 4.061], "face": "(001)", "cells_in_the_ending": 1, "outer_planes_before_relaxing": "Ti, Al at 2.0 Å", "on_the_relaxed_bare_face": "each element's outermost atom lies at a depth of 0.0 Å for Ti and 1.9 Å for Al", "note": "The lattice lengths are the unstrained crystal's, and the bare levels the strained film's.", "bare_work_function_eV": 4.7}, "fit": "9 cells of TiAl(001) on 2 of RuSe₂(100), with [010] along [011], in 71.0 Å² and 150 atoms; the film is strained by +0.1% and +0.1% in the plane and +0.1% along its normal", "values": {"electron_barrier_eV": -0.16, "hole_barrier_eV": 1.39, "work_of_separation_J_per_m2": 3.44, "shortest_distance_across_A": 2.37, "interface_dipole_eV": 0.15}, "standard_errors": {"electron_barrier_eV": 0.2, "hole_barrier_eV": 0.2, "interface_dipole_eV": 0.2}, "definitions": {"electron_barrier_eV": "The substrate's conduction edge less the Fermi level.", "hole_barrier_eV": "The Fermi level less the substrate's valence edge.", "work_of_separation_J_per_m2": "The energy to part the interface into two relaxed slabs, with the film still strained.", "shortest_distance_across_A": "The shortest distance between an atom of the substrate and one of the film.", "interface_dipole_eV": "How far joining raises the film's levels against the substrate's, from where a common vacuum level puts them.", "standard_errors": "Rough allowances for tied endings, a field in a slab, charge in r²SCAN's bands or a semimetal's gap on the k-mesh. They aren't statistical, and leave out the method's own error."}, "search": ["the learned potential PET-MAD, with D3's dispersion, relaxed 32 placings of 2 pairs of endings, and has a work of separation of 3.50 J/m² for this one", "RuSe₂ ends, before relaxing and in one cell of its face, in Se₂, Ru₂ at 0.7 Å, Se₂ at 1.4 Å, Se₂ at 3.0 Å", "TiAl ends, before relaxing and in one cell of its face, in Ti, Al at 2.0 Å"], "other_endings": ["in the same DFT with TiAl ending in Al, Ti at 2.0 Å, which ranks 1.66 J/m² behind: electron barrier −0.10 eV, hole barrier 1.33 eV, dipole −0.42 eV and work of separation 1.82 J/m², with a bare work function of 4.20 eV for TiAl and Al–Se nearest across (its joined cell's furthest atom, of Al, moved 0.36 Å; less sure, for charge in r²SCAN's own bands and a negative barrier)"], "bonding": "shortest distance across 2.37 Å (Ti–Se, the film's atom first); contacts within 1.17 times their covalent radii and 0.7 Å of both atoms' shortest: Ti–Se 19.7 per nm² at 2.37–3.20 Å, Ti–Ru 11.3 per nm² at 2.52–3.07 Å", "structure": {"cell_A": [[5.957, 5.957, 0.0], [-5.957, 5.957, 0.0], [0.0, 0.0, 48.0]], "symbols": "Se Se Ru Ru Se Se Se Se Ru Ru Se Se Se Se Ru Ru Se Se Se Se Ru Ru Se Se Se Se Ru Ru Se Se Se Se Ru Ru Se Se Se Se Ru Ru Se Se Se Se Ru Ru Se Se Se Se Ru Ru Se Se Se Se Ru Ru Se Se Se Se Ru Ru Se Se Se Se Ru Ru Se Se Se Se Ru Ru Se Se Se Se Ru Ru Se Se Se Se Ru Ru Se Se Se Se Ru Ru Se Se Al Ti Al Ti Al Ti Al Ti Al Ti Al Ti Al Ti Al Ti Al Ti Al Ti Al Ti Al Ti Al Ti Al Ti Al Ti Al Ti Al Ti Al Ti Al Ti Al Ti Al Ti Al Ti Al Ti Al Ti Al Ti Al Ti Al Ti", "substrate_atoms": 96, "positions_from_the_learned_potential_A": [[-2.25, 9.64, 7.0], [-0.73, 6.66, 7.0], [-0.07, 2.89, 7.82], [-2.91, 5.87, 7.82], [-3.7, 8.17, 8.33], [0.72, 5.19, 8.33], [3.7, 5.23, 9.97], [-0.72, 8.21, 9.97], [0.0, 0.01, 10.66], [2.98, 2.98, 10.66], [-3.7, 6.69, 11.38], [0.73, 3.71, 11.38], [3.69, 3.69, 12.93], [-0.71, 6.67, 12.93], [-0.0, 2.98, 13.64], [-2.98, 5.96, 13.64], [2.26, 2.26, 14.36], [0.71, 5.24, 14.36], [3.69, 5.24, 15.91], [-0.71, 8.22, 15.91], [0.0, 0.0, 16.62], [2.98, 2.98, 16.62], [-3.69, 6.67, 17.34], [0.71, 3.69, 17.34], [3.69, 3.69, 18.89], [-0.71, 6.67, 18.89], [-0.0, 2.98, 19.6], [-2.98, 5.96, 19.6], [2.26, 2.26, 20.32], [0.71, 5.24, 20.32], [3.69, 5.24, 21.87], [-0.71, 8.22, 21.87], [0.0, 0.0, 22.58], [2.98, 2.98, 22.58], [-3.69, 6.67, 23.29], [0.71, 3.69, 23.29], [3.7, 3.7, 24.84], [-0.72, 6.67, 24.85], [-0.0, 2.99, 25.58], [-2.99, 5.96, 25.58], [2.26, 2.27, 26.24], [0.73, 5.25, 26.25], [3.74, 5.27, 27.83], [-0.7, 8.16, 27.79], [-0.1, 0.13, 28.66], [-2.79, 8.99, 28.5], [-3.78, 6.92, 29.26], [1.06, 3.91, 29.25], [-2.25, 3.69, 7.0], [5.23, 6.66, 7.0], [-0.07, 8.84, 7.82], [3.05, 5.87, 7.82], [2.26, 8.17, 8.33], [0.72, 11.15, 8.33], [-2.26, 5.23, 9.97], [-0.72, 2.26, 9.97], [0.0, 5.96, 10.66], [-2.97, 2.98, 10.66], [2.25, 6.69, 11.38], [0.73, 9.67, 11.38], [-2.26, 3.69, 12.93], [5.24, 6.67, 12.93], [-0.0, 8.94, 13.64], [2.98, 5.96, 13.64], [2.26, 8.22, 14.36], [0.71, 11.2, 14.36], [-2.26, 5.24, 15.91], [-0.71, 2.26, 15.91], [-0.0, 5.96, 16.62], [2.98, 8.94, 16.62], [2.26, 6.67, 17.34], [0.71, 9.65, 17.34], [-2.26, 3.69, 18.89], [5.24, 6.67, 18.89], [-0.0, 8.94, 19.6], [2.98, 5.96, 19.6], [2.26, 8.22, 20.32], [0.71, 11.2, 20.32], [-2.26, 5.24, 21.87], [-0.71, 2.26, 21.87], [-0.0, 5.96, 22.58], [2.98, 8.94, 22.58], [2.26, 6.67, 23.29], [0.71, 9.65, 23.29], [-2.27, 3.7, 24.86], [-0.72, 0.73, 24.86], [0.01, 8.94, 25.55], [2.99, 5.97, 25.56], [2.27, 8.23, 26.28], [-5.26, 5.28, 26.28], [-2.21, 5.13, 27.83], [-0.84, 2.25, 27.9], [-0.1, 5.94, 28.6], [-2.98, 3.01, 28.67], [1.96, 6.88, 29.33], [0.77, 9.86, 29.16], [-2.74, 2.96, 41.0], [1.23, 8.92, 39.09], [-2.74, 2.96, 37.06], [1.26, 8.92, 35.03], [-2.56, 3.02, 33.03], [1.47, 8.85, 31.22], [-0.76, 4.95, 41.0], [-2.74, 4.94, 39.09], [-0.76, 4.95, 37.06], [-2.71, 4.96, 35.07], [-0.82, 5.02, 32.94], [-2.51, 5.02, 30.62], [1.23, 6.93, 41.0], [-0.76, 6.93, 39.09], [1.23, 6.93, 37.06], [-0.79, 6.96, 35.07], [1.23, 7.01, 33.12], [-0.73, 7.24, 30.74], [-0.76, 0.97, 41.0], [3.21, 6.93, 39.09], [-0.76, 0.97, 37.06], [3.24, 6.93, 35.05], [-0.77, 0.94, 33.14], [3.47, 6.9, 31.16], [1.23, 2.96, 41.0], [-0.76, 2.96, 39.09], [1.23, 2.96, 37.06], [-0.75, 2.98, 35.11], [1.08, 2.99, 33.01], [-0.69, 2.86, 30.64], [3.21, 4.95, 41.0], [1.23, 4.94, 39.09], [3.21, 4.95, 37.06], [1.2, 4.96, 35.0], [3.21, 4.9, 33.04], [1.19, 5.27, 31.22], [-4.73, 4.95, 41.0], [-0.76, 10.9, 39.09], [-4.73, 4.95, 37.06], [-0.77, 10.85, 35.07], [-4.68, 4.85, 33.06], [-0.83, 10.66, 30.96], [-2.74, 6.93, 41.0], [-4.73, 6.93, 39.09], [-2.74, 6.93, 37.06], [-4.73, 6.9, 34.99], [-2.74, 6.92, 32.96], [-4.94, 6.73, 31.28], [-0.76, 8.92, 41.0], [-2.74, 8.92, 39.09], [-0.76, 8.92, 37.06], [-2.78, 8.9, 35.04], [-0.81, 8.88, 33.0], [2.83, 2.97, 30.96]], "relaxed_positions_A": [[-2.25, 9.64, 7.0], [-0.73, 6.66, 7.0], [-0.07, 2.89, 7.82], [-2.91, 5.87, 7.82], [-3.7, 8.17, 8.33], [0.72, 5.19, 8.33], [3.7, 5.23, 9.97], [-0.72, 8.21, 9.97], [0.0, 0.01, 10.66], [2.98, 2.98, 10.66], [-3.7, 6.69, 11.38], [0.73, 3.71, 11.38], [3.69, 3.69, 12.93], [-0.71, 6.67, 12.93], [0.0, 2.98, 13.64], [-2.98, 5.96, 13.64], [2.26, 2.26, 14.36], [0.71, 5.24, 14.36], [3.69, 5.24, 15.91], [-0.71, 8.22, 15.91], [0.0, 0.0, 16.62], [2.98, 2.98, 16.62], [-3.69, 6.67, 17.34], [0.71, 3.69, 17.34], [3.69, 3.69, 18.89], [-0.71, 6.67, 18.89], [0.0, 2.98, 19.6], [-2.98, 5.96, 19.6], [2.26, 2.26, 20.32], [0.71, 5.24, 20.32], [3.69, 5.24, 21.87], [-0.71, 8.22, 21.87], [0.0, 0.0, 22.58], [2.98, 2.98, 22.58], [-3.69, 6.67, 23.29], [0.71, 3.69, 23.29], [3.71, 3.7, 24.83], [-0.7, 6.67, 24.83], [0.01, 2.98, 25.57], [-2.97, 5.95, 25.55], [2.28, 2.27, 26.24], [0.74, 5.25, 26.23], [3.74, 5.29, 27.84], [-0.67, 8.18, 27.76], [-0.04, 0.13, 28.64], [-2.73, 9.0, 28.51], [-3.67, 6.89, 29.23], [1.04, 3.86, 29.22], [-2.25, 3.69, 7.0], [5.23, 6.66, 7.0], [-0.07, 8.84, 7.82], [3.05, 5.87, 7.82], [2.26, 8.17, 8.33], [0.72, 11.15, 8.33], [-2.26, 5.23, 9.97], [-0.72, 2.26, 9.97], [0.0, 5.96, 10.66], [-2.97, 2.98, 10.66], [2.25, 6.69, 11.38], [0.73, 9.67, 11.38], [-2.26, 3.69, 12.93], [5.24, 6.67, 12.93], [0.0, 8.94, 13.64], [2.98, 5.96, 13.64], [2.26, 8.22, 14.36], [0.71, 11.2, 14.36], [-2.26, 5.24, 15.91], [-0.71, 2.26, 15.91], [0.0, 5.96, 16.62], [2.98, 8.94, 16.62], [2.26, 6.67, 17.34], [0.71, 9.65, 17.34], [-2.26, 3.69, 18.89], [5.24, 6.67, 18.89], [0.0, 8.94, 19.6], [2.98, 5.96, 19.6], [2.26, 8.22, 20.32], [0.71, 11.2, 20.32], [-2.26, 5.24, 21.87], [-0.71, 2.26, 21.87], [0.0, 5.96, 22.58], [2.98, 8.94, 22.58], [2.26, 6.67, 23.29], [0.71, 9.65, 23.29], [-2.25, 3.69, 24.84], [-0.7, 0.72, 24.85], [0.02, 8.93, 25.53], [3.0, 5.96, 25.55], [2.28, 8.22, 26.26], [-5.23, 5.25, 26.26], [-2.19, 5.14, 27.82], [-0.79, 2.24, 27.89], [-0.08, 5.94, 28.57], [-2.94, 3.01, 28.67], [1.99, 6.86, 29.3], [0.8, 9.84, 29.15], [-2.8, 2.96, 41.0], [1.17, 8.91, 39.09], [-2.8, 2.96, 37.06], [1.18, 8.91, 35.03], [-2.67, 3.0, 33.05], [1.35, 8.79, 31.24], [-0.82, 4.94, 41.0], [-2.8, 4.94, 39.09], [-0.82, 4.94, 37.06], [-2.78, 4.95, 35.07], [-0.87, 5.01, 32.98], [-2.71, 4.93, 30.8], [1.17, 6.93, 41.0], [-0.82, 6.93, 39.09], [1.17, 6.93, 37.06], [-0.85, 6.95, 35.08], [1.17, 6.97, 33.13], [-0.9, 7.16, 30.79], [-0.82, 0.97, 41.0], [3.16, 6.93, 39.09], [-0.82, 0.97, 37.06], [3.19, 6.93, 35.05], [-0.8, 0.94, 33.14], [3.45, 6.94, 31.17], [1.17, 2.96, 41.0], [-0.82, 2.96, 39.09], [1.17, 2.96, 37.06], [-0.81, 2.98, 35.11], [1.07, 2.99, 33.03], [-0.73, 2.99, 30.79], [3.15, 4.94, 41.0], [1.17, 4.94, 39.09], [3.15, 4.94, 37.06], [1.15, 4.96, 35.02], [3.16, 4.92, 33.05], [1.14, 5.27, 31.19], [-4.79, 4.94, 41.0], [-0.82, 10.9, 39.09], [-4.79, 4.94, 37.06], [-0.82, 10.86, 35.08], [-4.76, 4.86, 33.05], [-0.87, 10.67, 30.94], [-2.8, 6.93, 41.0], [-4.79, 6.93, 39.09], [-2.8, 6.93, 37.06], [-4.79, 6.91, 35.03], [-2.84, 6.91, 32.97], [-5.01, 6.76, 31.2], [-0.82, 8.91, 41.0], [-2.8, 8.91, 39.09], [-0.82, 8.91, 37.06], [-2.83, 8.91, 35.05], [-0.87, 8.87, 32.99], [2.8, 2.99, 31.0]], "largest_force_eV_per_A": 0.076}, "notes_on_the_results": {"warnings": ["The Fermi level has reached r²SCAN's own conduction band, whose carriers hold it back, so the barriers are less sure. The edges are read just behind the relaxed atoms.", "A negative barrier's size isn't reliable, since the edges were corrected after the charge had settled, and the k-mesh misses the band's extremum. It means that there is little or no barrier, and that the other is about the gap."]}, "run_times": ["structure search with the learned potential PET-MAD and D3 (150 atoms): 414 s on 16 vCPUs (AMD EPYC).", "r²SCAN+rVV10 potentials and edges of a bulk crystal in our DFT code (12 atoms): 6 s on 16 vCPUs (AMD EPYC).", "HSE06 band edges of a bulk crystal in our DFT code (12 atoms): 13 s on 16 vCPUs (AMD EPYC).", "r²SCAN+rVV10 relaxation of a slab in our DFT code, 5 runs (54 to 150 atoms): 26 to 490 s each on 16 vCPUs (AMD EPYC, Intel Xeon).", "r²SCAN+rVV10 single point of a slab in our DFT code, 5 runs (54 to 150 atoms): 35 to 579 s each on 16 vCPUs (AMD EPYC, Intel Xeon)."]}